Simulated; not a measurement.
{"formula": "Mn5FeRh6", "space_group": "Immm", "property": "orbital make-up of the electronic states", "method": {"name": "r²SCAN, with Löwdin's projections of the states", "program": "our DFT code", "known_error": "In our tests on 61 crystals, our DFT code and VASP agreed within 0.05 eV on a centre and 1 point on a share nine times in ten, but another choice of orbitals often changes a share by 10 to 60% of itself, and typically moves a centre by 0.1 eV, or by 0.3 for an early metal's d and 0.7 for a metal's p."}, "notes": ["Our DFT code projects the states on free atoms' orbitals, made orthogonal by Löwdin's method, and our own script averages over energy, so counts and shares are approximate.", "A shell's centre is the mean energy of the middle 80% of its filled states, over all its element's atoms, and its marks are the means around their 10% and 90% points. Its count includes its share of the bonds, so a formally empty shell has one too.", "Energies are from the Fermi level, and states are counted down to −12 eV. A shell may have gaps between its marks, so its centre is a mean and needn't be a level. Weight in a distant band can pull a mark far out, and the centre too.", "Densities of states are of both spins, and are converged to about 5%, except beside narrow peaks and in dips. Those at the Fermi level are averaged over about 0.1 eV, so beside a steep edge they take in its tail.", "The rest of the states lies in shells that aren't named, such as most elements' outer s, or in no orbital, as between the atoms. Most metals' empty p shells aren't projected on, so their neighbours' counts and shares take in part of that weight.", "The remaining notes are on the crystal's structure and ground state.", "r²SCAN can give a metal moments that are too large, or that the real one lacks, and can choose the wrong order.", "r²SCAN's large moments on Mn made several metals' volumes over 5% too large in our tests."], "caution": "The crystal's structure or ground state is in some doubt; see the notes after the results.", "structure": {"cell": {"a": 4.238, "b": 6.182, "c": 12.748}, "sites": [["Mn", "2a", 0, 0, 0], ["Mn", "4i", 0, 0, 0.3311], ["Mn", "4j", 0.5, 0, 0.1651], ["Fe", "2d", 0.5, 0, 0.5], ["Rh", "4h", 0, 0.2433, 0.5], ["Rh", "8l", 0, 0.2534, 0.1659]], "relaxed_in": "r²SCAN", "starting_structure": "a guess, made by putting other elements into another crystal's structure, and relaxing or resizing it with learned potentials"}, "values": {"filled_shells": {"Mn 3d": {"electrons_per_atom": 5.5, "centre_eV": -2.79, "lower_mark_eV": -4.7, "upper_mark_eV": -1.0}, "Fe 3d": {"electrons_per_atom": 6.4, "centre_eV": -3.89, "lower_mark_eV": -5.5, "upper_mark_eV": -1.5}, "Rh 4d": {"electrons_per_atom": 8.5, "centre_eV": -2.68, "lower_mark_eV": -4.7, "upper_mark_eV": -0.9}}, "states_at_the_fermi_level_per_eV_per_atom": 0.5, "mean_states_per_eV_per_atom_in_ranges_from_the_fermi_level": {"−1.5 to 0 eV": 1.08, "−0.3 to 0 eV": 0.59, "0 to 0.3 eV": 0.49, "0 to 1.5 eV": 0.57}, "shares_at_the_fermi_level_percent": {"Rh 4d": 54, "Mn 3d": 24, "Fe 3d": 3, "the rest": 19}, "states_at_the_fermi_level_per_eV_per_atom_of_its_element": {"Mn 3d": 0.29, "Fe 3d": 0.17, "Rh 4d": 0.53}}, "ground_state": {"method": "r²SCAN", "program": "our DFT code", "energy_above_hull_meV_per_atom": 0, "magnetic_order": "antiferromagnetic"}, "notes_on_the_results": {"notes": ["Within 1.5 eV of the Fermi level the density of states, per eV and atom and averaged over about 0.1 eV, is highest (2.07) at the lower end of that range. Within 1.5 eV of the Fermi level it is lowest (0.41) at +0.75 eV.", "The remaining notes are on the crystal's structure and ground state.", "Against the structure on which the magnetic orders were first compared, the lowest one's relaxation strains the crystal by up to 2.3%.", "The ground state leaves out spin–orbit coupling, which is strong on Rh, and can change or remove the moments, and with them the order and any gap."]}, "run_times": {"this_property": ["Our DFT code, r²SCAN single point with density of states (24 atoms, 162 k-points, 1,056-point k-mesh for the density of states, spin-polarised): 5.0 min on 16 vCPUs (Intel Xeon)."]}}